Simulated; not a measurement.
{"material": "Pm-3m RuAl(110) on C2/c VS₄(11-1)", "family": "metals on semiconductors and insulators", "design": {"substrate": "VS4", "film": "RuAl", "fit": 1}, "method": "One abrupt interface between two stoichiometric slabs in vacuum, at 0 K, with the film strained to the substrate. Indices are on the axes of each space group's standard setting. Each crystal was relaxed beforehand in r²SCAN+rVV10 in VASP. The learned potential PET-MAD ranked its faces and endings, and with D3 chose the arrangement, and but for magnetic metals and some other magnets set the film's thinning and inner displacements and each slab's far face, which DFT holds as they are. r²SCAN+rVV10 in our DFT code (PAW, 480 eV, dipole correction) relaxed up to 6 Å on each side of the interface, and the same atoms of each slab alone, for up to three pairs of endings. The values are those of the pair with the highest work of separation less the cost of its two cuts, which is the potential's less what the bare slabs gain in DFT. Band edges are those of the unstrained bulk crystals in HSE06, plus any spin–orbit shift from r²SCAN in VASP, lined up by the atoms' potentials in each slab's middle, and followed to the interface along any field there.", "check_against_measurements": {"summary": "The barriers were compared with published measurements on 249 pairs, whatever face was measured and with a pair's two barriers related by its measured gap, and were 0.45 eV off for electrons and 0.53 for holes (root mean square), with the largest misses on wide gaps. Their differences between two substrates under one metal beat predicting none, though for electrons only narrowly without the gaps of over 5 eV, but those between two metals on one substrate didn't: they were 0.44 eV off against 0.38, though 70% of those measured at 0.2 eV or more had the right sign. The works were compared with those of 62 pairs, mostly from liquid drops on ceramics or glass and then raised by 28% (the median by which the solid metals' calculated surface energies exceed their liquids' measured surface tensions), and were 0.76 J/m² too high on average, most of all on nitrides, SiC and diamond, and their differences were worse than predicting none (1.04 against 0.54 J/m²). The dipole is unchecked. Where two metals' barriers were calculated to differ by 0.65 eV or more, the measured difference was typically a third of that, so a ranking of metals is the calculation's, and may not hold in real contacts. The 25 electron barriers that were calculated at 0.6 eV or less, with 1.5 eV or more for holes, were 0.5 eV too low on average. About a fifth of the library was added after this comparison: most of its magnets, ordered alloys and semimetals, every crystal of over 24 atoms, and those with Pr, Nd or a noble gas. Eleven electron barriers with those metals, seven of them Cr's, were then 0.77 eV off, or 0.43 without Cr on BN, which was 2.2 eV too low. Three more were stopped unfinished.", "properties": {"electron barrier": {"bar": "missed, with an error in a change of substrate of 0.63 eV, against a bar of 0.40 and 1.31 for predicting no change", "least_change_taken_as_resolved": "0.65 eV"}, "hole barrier": {"bar": "missed, with an error in a change of substrate of 0.80 eV, against a bar of 0.40 and 1.71 for predicting no change", "least_change_taken_as_resolved": "0.8 eV"}}, "failed": {"a barrier's change between two metals on one substrate": "an error of 0.44 eV, against a bar of 0.40 and 0.38 for predicting no change", "work of separation": "an error in a change of 1.04 J/m², against a bar of 0.45 and 0.54 for predicting no change"}}, "known_limit": "Against measurements of liquid metals on crystals with a gap, this method's works of separation did worse than predicting no change. They are those of ideal, clean faces, and can be many times the measured ones, above all on diamond, SiC and nitrides.", "warnings": ["Nothing tests how far the two crystals would react in time, or whether this interface could be grown. Other faces, endings or oxygen contents can give very different values."], "caution": "Some of these results are doubtful; see the notes after them.", "substrate": {"formula": "VS4", "space_group": "C2/c", "lattice_lengths_A": [12.632, 10.431, 6.786], "face": "(11-1)", "cells_in_the_ending": 1, "outer_planes_before_relaxing": "S₃, S₂ at 0.6 Å, S₃ at 1.1 Å, V₄ at 1.9 Å", "on_the_relaxed_bare_face": "each element's outermost atom lies at a depth of 0.0 Å for S and 1.9 Å for V", "hse06_gap_eV": 1.56, "r2scan_rvv10_gap_without_spin_orbit_coupling_eV": 1.04, "spin_orbit_coupling_included": false, "bare_ionisation_energy_eV": 5.35, "bare_electron_affinity_eV": 3.79}, "film": {"formula": "RuAl", "space_group": "Pm-3m", "lattice_lengths_A": [2.979, 2.979, 2.979], "face": "(110)", "cells_in_the_ending": 1, "outer_planes_before_relaxing": "RuAl, RuAl at 2.1 Å", "on_the_relaxed_bare_face": "each element's outermost atom lies at a depth of 0.0 Å for Ru and 0.0 Å for Al", "note": "The lattice lengths are the unstrained crystal's, and the bare levels the strained film's.", "bare_work_function_eV": 4.86}, "fit": "6 cells of RuAl(110) on 1 of VS₄(11-1), with [1-10] along [1-10], in 73.8 Å² and 152 atoms; the film is strained by +1.9% and −3.8% in the plane and +0.7% along its normal", "values": {"electron_barrier_eV": 1.0, "hole_barrier_eV": 0.56, "work_of_separation_J_per_m2": 2.07, "shortest_distance_across_A": 2.17, "interface_dipole_eV": 0.06}, "standard_errors": {}, "definitions": {"electron_barrier_eV": "The substrate's conduction edge less the Fermi level.", "hole_barrier_eV": "The Fermi level less the substrate's valence edge.", "work_of_separation_J_per_m2": "The energy to part the interface into two relaxed slabs, with the film still strained.", "shortest_distance_across_A": "The shortest distance between an atom of the substrate and one of the film.", "interface_dipole_eV": "How far joining raises the film's levels against the substrate's, from where a common vacuum level puts them."}, "search": ["the learned potential PET-MAD, with D3's dispersion, relaxed 32 placings, and has a work of separation of 2.25 J/m² for this one", "VS₄ ends, before relaxing and in one cell of its face, in S₃, S₂ at 0.6 Å, S₃ at 1.1 Å, V₄ at 1.9 Å", "RuAl ends, before relaxing and in one cell of its face, in RuAl, RuAl at 2.1 Å"], "other_endings": [], "bonding": "shortest distance across 2.17 Å (Ru–S, the film's atom first); contacts within 1.17 times their covalent radii and 0.7 Å of both atoms' shortest: Ru–S 14.9 per nm² at 2.17–2.47 Å, Al–S 6.8 per nm² at 2.30–2.63 Å", "structure": {"cell_A": [[8.191, 0.0, 0.0], [0.386, 9.016, 0.0], [0.0, 0.0, 46.08]], "symbols": "S S S S S S S S V V V V S S S S S S S S S S S S S S S S V V V V S S S S S S S S S S S S S S S S V V V V S S S S S S S S S S S S S S S S V V V V S S S S S S S S Ru Al Ru Al Ru Al Ru Al Ru Al Ru Al Ru Al Ru Al Ru Al Ru Al Ru Al Ru Al Ru Al Ru Al Ru Al Ru Al Ru Al Ru Al Ru Al Ru Al Ru Al Ru Al Ru Al Ru Al Ru Al Ru Al Ru Al Ru Al Ru Al Ru Al Ru Al Ru Al Ru Al Ru Al Ru Al Ru Al", "substrate_atoms": 80, "positions_from_the_learned_potential_A": [[8.23, 4.47, 6.65], [1.7, 1.77, 6.64], [4.49, 8.75, 6.67], [3.17, 3.03, 7.23], [5.24, 5.63, 7.29], [7.13, 3.15, 7.71], [3.03, 7.84, 7.74], [7.68, 7.79, 7.75], [7.26, 5.57, 8.51], [1.18, 3.15, 8.51], [2.95, 1.05, 8.52], [5.44, 7.63, 8.53], [5.03, 5.41, 9.29], [1.48, 5.37, 9.29], [5.19, 1.03, 9.32], [7.47, 7.57, 9.76], [0.95, 1.18, 9.81], [8.23, 4.45, 10.37], [2.45, 2.43, 10.37], [4.46, 8.75, 10.39], [1.91, 7.7, 12.19], [3.53, 5.01, 12.2], [5.95, 3.01, 12.2], [5.02, 6.27, 12.74], [7.11, 8.91, 12.8], [0.79, 6.42, 13.27], [4.52, 2.08, 13.28], [0.98, 2.04, 13.31], [0.93, 8.84, 14.05], [3.04, 6.4, 14.05], [4.82, 4.32, 14.06], [6.93, 1.88, 14.06], [6.88, 8.68, 14.79], [3.34, 8.64, 14.83], [7.07, 4.29, 14.84], [0.75, 1.81, 15.31], [2.84, 4.45, 15.37], [1.91, 7.71, 15.91], [4.33, 5.71, 15.91], [5.95, 3.01, 15.92], [3.46, 1.95, 17.81], [5.47, 8.28, 17.82], [7.89, 6.27, 17.83], [6.57, 0.52, 18.36], [0.47, 3.16, 18.42], [2.34, 0.67, 18.89], [6.46, 5.34, 18.9], [2.92, 5.31, 18.94], [2.48, 3.09, 19.67], [4.59, 0.65, 19.67], [6.76, 7.58, 19.68], [0.67, 5.15, 19.69], [0.24, 2.93, 20.42], [4.89, 2.89, 20.45], [0.82, 7.56, 20.46], [2.68, 5.08, 20.94], [4.78, 7.71, 20.99], [3.46, 1.96, 21.53], [6.27, 8.97, 21.53], [7.89, 6.28, 21.54], [5.34, 5.18, 23.16], [6.94, 2.42, 23.34], [1.44, 0.76, 23.81], [0.23, 3.71, 23.87], [2.45, 6.46, 24.01], [4.18, 3.98, 24.34], [8.44, 8.65, 24.42], [4.77, 8.74, 24.68], [4.45, 6.35, 25.04], [6.43, 3.97, 25.06], [8.04, 1.92, 25.35], [2.54, 8.19, 25.36], [1.93, 6.66, 27.18], [6.92, 6.21, 25.65], [3.2, 2.3, 27.25], [4.53, 8.09, 26.65], [6.04, 2.07, 26.45], [5.49, 5.21, 26.78], [0.39, 3.72, 27.06], [0.73, 0.57, 27.05], [3.23, 5.18, 39.44], [1.25, 6.69, 39.39], [1.19, 5.18, 37.31], [3.3, 6.68, 37.35], [3.24, 5.18, 35.23], [1.25, 6.68, 35.22], [1.18, 5.18, 33.13], [3.3, 6.69, 33.13], [3.23, 5.19, 31.03], [1.24, 6.67, 31.05], [1.15, 5.18, 28.77], [3.36, 6.68, 29.02], [7.33, 5.18, 39.44], [5.35, 6.69, 39.39], [5.28, 5.18, 37.31], [7.4, 6.68, 37.35], [7.33, 5.18, 35.23], [5.35, 6.68, 35.22], [5.29, 5.18, 33.11], [7.39, 6.68, 33.12], [7.34, 5.16, 31.01], [5.36, 6.72, 31.03], [5.31, 5.2, 28.92], [7.35, 6.69, 29.01], [3.36, 8.19, 39.44], [0.99, 0.68, 39.39], [1.32, 8.19, 37.31], [3.04, 0.67, 37.35], [3.36, 8.19, 35.23], [0.99, 0.67, 35.22], [1.31, 8.19, 33.12], [3.04, 0.68, 33.12], [3.35, 8.19, 31.01], [1.0, 0.68, 31.03], [1.26, 8.16, 28.83], [3.1, 0.65, 29.0], [7.46, 8.19, 39.44], [5.09, 0.68, 39.39], [5.41, 8.19, 37.31], [7.14, 0.67, 37.35], [7.46, 8.19, 35.23], [5.09, 0.67, 35.22], [5.41, 8.2, 33.11], [7.14, 0.68, 33.11], [7.46, 8.2, 31.01], [5.09, 0.69, 30.96], [5.38, 8.19, 28.73], [7.09, 0.65, 28.95], [3.11, 2.18, 39.44], [1.12, 3.68, 39.39], [1.06, 2.18, 37.31], [3.17, 3.68, 37.35], [3.11, 2.18, 35.23], [1.12, 3.68, 35.22], [1.06, 2.18, 33.11], [3.17, 3.67, 33.12], [3.1, 2.18, 30.98], [1.13, 3.68, 31.02], [1.15, 2.17, 28.71], [3.24, 3.78, 29.01], [7.2, 2.18, 39.44], [5.22, 3.68, 39.39], [5.15, 2.18, 37.31], [7.27, 3.68, 37.35], [7.2, 2.18, 35.23], [5.22, 3.68, 35.22], [5.16, 2.17, 33.1], [7.26, 3.67, 33.11], [7.22, 2.17, 30.95], [5.22, 3.64, 31.0], [5.18, 2.16, 28.67], [7.21, 3.65, 28.96]], "relaxed_positions_A": [[8.23, 4.47, 6.65], [1.7, 1.77, 6.64], [4.49, 8.75, 6.67], [3.17, 3.03, 7.23], [5.24, 5.63, 7.29], [7.13, 3.15, 7.71], [3.03, 7.84, 7.74], [7.68, 7.79, 7.75], [7.26, 5.57, 8.51], [1.18, 3.15, 8.51], [2.95, 1.05, 8.52], [5.44, 7.63, 8.53], [5.03, 5.41, 9.29], [1.48, 5.37, 9.29], [5.19, 1.03, 9.32], [7.47, 7.57, 9.76], [0.95, 1.18, 9.81], [8.23, 4.45, 10.37], [2.45, 2.43, 10.37], [4.46, 8.75, 10.39], [1.91, 7.7, 12.19], [3.53, 5.01, 12.2], [5.95, 3.01, 12.2], [5.02, 6.27, 12.74], [7.11, 8.91, 12.8], [0.79, 6.42, 13.27], [4.52, 2.08, 13.28], [0.98, 2.04, 13.31], [0.93, 8.84, 14.05], [3.04, 6.4, 14.05], [4.82, 4.32, 14.06], [6.93, 1.88, 14.06], [6.88, 8.68, 14.79], [3.34, 8.64, 14.83], [7.07, 4.29, 14.84], [0.75, 1.81, 15.31], [2.84, 4.45, 15.37], [1.91, 7.71, 15.91], [4.33, 5.71, 15.91], [5.95, 3.01, 15.92], [3.46, 1.95, 17.81], [5.47, 8.28, 17.82], [7.89, 6.27, 17.83], [6.57, 0.52, 18.36], [0.47, 3.16, 18.42], [2.34, 0.67, 18.89], [6.46, 5.34, 18.9], [2.92, 5.31, 18.94], [2.48, 3.09, 19.67], [4.59, 0.65, 19.67], [6.76, 7.58, 19.68], [0.67, 5.15, 19.69], [0.24, 2.93, 20.42], [4.89, 2.89, 20.45], [0.82, 7.56, 20.46], [2.68, 5.08, 20.94], [4.78, 7.71, 20.99], [3.46, 1.96, 21.53], [6.27, 8.97, 21.53], [7.89, 6.28, 21.54], [5.26, 5.22, 23.17], [6.99, 2.44, 23.38], [1.55, 0.88, 23.93], [0.16, 3.83, 23.94], [2.4, 6.49, 24.15], [4.08, 4.0, 24.31], [8.52, 8.77, 24.49], [4.84, 8.65, 24.7], [4.47, 6.3, 25.15], [6.28, 4.0, 25.04], [8.04, 2.04, 25.47], [2.62, 8.24, 25.4], [2.02, 6.6, 27.26], [6.88, 6.14, 25.71], [3.24, 2.25, 27.36], [4.58, 8.05, 26.73], [6.01, 2.06, 26.41], [5.45, 5.13, 26.9], [0.49, 3.7, 27.13], [0.76, 0.53, 27.11], [3.29, 5.15, 39.54], [1.31, 6.65, 39.49], [1.24, 5.15, 37.41], [3.35, 6.65, 37.45], [3.29, 5.15, 35.33], [1.31, 6.65, 35.32], [1.24, 5.14, 33.24], [3.36, 6.66, 33.22], [3.28, 5.16, 31.13], [1.29, 6.64, 31.14], [1.2, 5.12, 28.85], [3.42, 6.65, 29.09], [7.39, 5.15, 39.54], [5.4, 6.65, 39.49], [5.34, 5.15, 37.41], [7.45, 6.65, 37.45], [7.39, 5.15, 35.33], [5.4, 6.65, 35.32], [5.34, 5.14, 33.22], [7.45, 6.65, 33.21], [7.39, 5.12, 31.11], [5.42, 6.69, 31.14], [5.38, 5.16, 29.07], [7.42, 6.65, 29.09], [3.42, 8.15, 39.54], [1.05, 0.64, 39.49], [1.37, 8.15, 37.41], [3.1, 0.64, 37.45], [3.42, 8.15, 35.33], [1.05, 0.64, 35.32], [1.37, 8.16, 33.23], [3.1, 0.65, 33.19], [3.4, 8.14, 31.1], [1.05, 0.64, 31.11], [1.32, 8.13, 28.9], [3.14, 0.58, 29.1], [7.51, 8.15, 39.54], [5.15, 0.64, 39.49], [5.47, 8.15, 37.41], [7.19, 0.64, 37.45], [7.51, 8.15, 35.33], [5.14, 0.64, 35.32], [5.47, 8.18, 33.21], [7.19, 0.65, 33.2], [7.52, 8.17, 31.1], [5.15, 0.66, 31.04], [5.46, 8.15, 28.86], [7.15, 0.64, 29.03], [3.16, 2.14, 39.54], [1.18, 3.65, 39.49], [1.11, 2.14, 37.41], [3.23, 3.64, 37.45], [3.16, 2.14, 35.33], [1.18, 3.64, 35.32], [1.11, 2.14, 33.21], [3.23, 3.63, 33.21], [3.16, 2.14, 31.06], [1.18, 3.64, 31.1], [1.22, 2.13, 28.77], [3.29, 3.77, 29.1], [7.26, 2.14, 39.54], [5.27, 3.65, 39.49], [5.21, 2.14, 37.41], [7.32, 3.64, 37.45], [7.26, 2.14, 35.33], [5.27, 3.64, 35.32], [5.21, 2.13, 33.2], [7.31, 3.63, 33.2], [7.28, 2.13, 31.03], [5.27, 3.58, 31.11], [5.21, 2.14, 28.74], [7.27, 3.58, 29.03]], "largest_force_eV_per_A": 0.051}, "notes_on_the_results": {"warnings": ["The joined cell has rearranged, moving an atom of S in VS₄ by 1.6 Å, and another search could end elsewhere.", "The crystals have begun to react or mix, and the values include that. These atoms have lost at least half of their shortest bonds to their own crystal, and are bonded to the other: 2 S of VS₄ (from S to Al) and 3 S of VS₄ (from S to Ru)."]}, "run_times": ["structure search with the learned potential PET-MAD and D3 (152 atoms): 411 s on 16 vCPUs (AMD EPYC).", "r²SCAN+rVV10 potentials and edges of a bulk crystal in our DFT code (20 atoms): 10 s on 16 vCPUs (AMD EPYC).", "HSE06 band edges of a bulk crystal in our DFT code (20 atoms): 15 s on 16 vCPUs (AMD EPYC).", "r²SCAN+rVV10 relaxation of a slab in our DFT code, 3 runs (72 to 152 atoms): 41 to 363 s each on 16 vCPUs (AMD EPYC).", "r²SCAN+rVV10 single point of a slab in our DFT code, 3 runs (72 to 152 atoms): 38 to 349 s each on 16 vCPUs (AMD EPYC, Intel Xeon)."]}